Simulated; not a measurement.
{"property": "local vibrational modes of a defect", "host": "rhombohedral LaAlO₃", "formula": "LaAlO3", "defect": "a vacancy of O paired with an interstitial H", "symbol": "v_O–H_i", "charge": "+1", "space_group_of_the_host": "R-3c", "series": ["Local modes of an interstitial H paired with another defect, in rhombohedral LaAlO₃", "Local modes of v_O–H_i in rhombohedral LaAlO₃, by charge", "Local modes of v_O–H_i(+1) across hosts"], "method": "Every value is calculated by DFT, and not measured, in the plane-wave PAW program VASP 6.6.1, and is in the meta-GGA r²SCAN unless it's under another method's name. The cell has 160 sites, on the lattice of r²SCAN in our DFT code, with one mean-value k-point, a cutoff of 500 eV and the PAW files Al, H_GW, La_GW and O_GW_new. Its charge has a uniform background, and its forces no correction for that. Each run began with a rough one in PBEsol, from neutral atoms, whose mismatch in charge can set off a BRMIX warning there. The form and spin that it starts from were the lowest at this charge in HSE06, in a search of many sites, shapes and spins in our DFT code, on an earlier build, in which this charge is stable for some Fermi levels. That leaves out states whose carrier spreads into the host's bands. Such a search misses a lower form in about 4% of cases. r²SCAN relaxed that start, and moved the light atom (H#1) by ±0.02 Å along three axes. The other force constants began as the perfect supercell's in r²SCAN, with guessed springs for new bonds. Those that a local mode needs were then calculated, by further moves along it, until at least 95% of it lay along calculated moves. That analysis is by our own code. To compare methods, r²SCAN, the screened hybrid HSE06 and the GGAs PBEsol and RPBE were each set to relax the defect in a cell of 80 sites with one k-point, and to move it there along the highest of those modes, up to three (only the highest of a degenerate set), allowing for a small change in their shape. All keep that one lattice. Each method's own would change its values. A stretch's anharmonic levels solve Schrödinger's equation on r²SCAN's curve along that mode alone. That leaves out its coupling to bends, rotation and the neighbours' own motion, which matters most for H between two atoms or in a strong hydrogen bond. There is no dispersion term, spin–orbit coupling, temperature or zero-point expansion of the lattice.", "lab_check": "For modes of H, r²SCAN passed a check against 43 measured lines, mostly stretches, in Si, Ge, III–V and II–VI compounds and oxides. Taking the anharmonic fundamental where one is given, it was 3.3% off on average and 12% at worst, and its changes between defects in one host were 15% off, with the right sign in all 61 that were over 3%. Ten of those stretches have only a harmonic value, which was 5% too high on average. With the same anharmonic shifts, HSE06 was about 4% off (mostly too high), PBEsol 6% (mostly too low) and RPBE 3%. Over both H and heavier atoms, 45 isotope shifts were 4.6% off. Most of the measured lines were read in abstracts, reviews and tables, and no mode in a gap of the host's bands was among them.", "known_error": "Most defects' modes in such crystals differ by under 3% between this cell and a smaller one. But among those for which the smaller was given up, as here, they differed by up to 15%, and no cell larger than this one was tried. Harder PAW files at 950 eV changed 115 defects' modes by 0.5% on average and 7% at most. Moving every atom changed three defects' by at most 0.2%. A mode near a band's edge can count as local in one cell and not in another, and one can be missed if it's weakly localised, above all in a gap, or if it lies mostly on a displaced neighbour. Under 1,000 cm⁻¹ HSE06's values, which come from its forces, are now and then rough. ", "definitions": "A local mode here lies outside the perfect crystal's phonon bands (over 1% above their top, or in a gap and 2.5% clear of them), and has at least 30% of its kinetic energy on the light atoms and their neighbours. The defect's other atoms may have modes of their own, which are given apart, and only where they were calculated and lie over 2% above the bands. The point group is that of the atoms within about 3 Å of the defect, to 0.05 Å. Modes that it makes degenerate are given as one, at their mean, since the cell's shape and its k-points can split them, and can lower the point group too. Wavenumbers are harmonic unless they're called anharmonic, and are for each element's commonest isotope. Whether a mode shows in infrared absorption or Raman scattering isn't calculated. A light atom's force constants and own wavenumbers are with every other atom held, along its three principal axes, and aren't lines of a spectrum. Its quartiles are those of the wavenumbers among which its kinetic energy along that axis is shared once all atoms move. Inside the host's bands these are rough, since they rest mostly on the perfect crystal's force constants, and are no sharp lines. A small v is a vacancy.", "notes": ["In the search the H simply filled the vacancy's site, so this is substitutional H.", "A smaller cell, of 80 sites, was tried first and given up. A light atom's bond came out 0.7% off the search's."], "structure_in_r²SCAN": {"shape": "One H lies on a 6-fold site of O, with 2 Al at 1.99 Å.", "point_group": "C2", "atoms_Å": {"H#1": "0.000 0.000 0.000", "Al#2": "1.493 -0.664 1.139", "Al#3": "-1.317 0.958 -1.146", "La#4": "-1.281 -2.224 -0.003", "La#5": "-1.286 0.920 2.217"}, "largest_force_left_eV/Å": 0.008}, "electrons_in_r²SCAN": {"net_spin_μB": 0, "least_gap_within_one_spin_at_the_k_point_eV": 4.57, "energies_of_other_net_spins_above_it_unrelaxed_with_80_sites_and_one_k_point_eV": {"2 μB": 4.77}}, "top_of_the_host's_phonon_bands_in_r²SCAN": "767 cm⁻¹, from the force constants of a perfect cell of 160 sites. Those lack the long-range field of the longest longitudinal optical waves, which may lie higher, or in a gap. Without that field a gap among the optical bands can also close, and a mode in it then isn't listed.", "local_modes": [{"r²SCAN_wavenumber_cm⁻¹": 1177, "degeneracy": 1, "lies": "54% above the host's phonon bands", "shares_of_its_kinetic_energy": {"H#1": 0.94}, "moves_for_a_longest_of_1": {"H#1": "0.68 -0.40 0.61"}, "changes_of_bonds_with_those_moves": {"H#1–Al#3": 0.99, "H#1–Al#2": -0.99}, "direction_of_H#1's_move": "52° from the c axis", "isotopes_in_r²SCAN": [{"change": "D in place of H at H#1", "wavenumber_cm⁻¹": 867, "shift_cm⁻¹": -310.9, "ratio_of_H's_to_D's": 1.359}], "anharmonic_in_r²SCAN": {"fundamental_cm⁻¹": "not given, as the stretch pulls on the neighbours too hard for one coordinate to describe it, which makes its harmonic value rough too", "change_in_Al#3–H#1_in_Å_and_energy_in_eV": ["-0.411 0.575", "-0.206 0.124", "0.000 0.000", "0.206 0.124", "0.411 0.573"]}, "by_method_with_80_sites_and_one_k_point_cm⁻¹": {"r²SCAN": 1159, "HSE06": 1149, "PBEsol": 1146, "RPBE": 1178, "r²SCAN with harder PAW files at 950 eV": 1168}, "methods'_range_as_%_of_their_mean": 2.8}, {"r²SCAN_wavenumber_cm⁻¹": 1008, "degeneracy": 1, "lies": "32% above the host's phonon bands", "shares_of_its_kinetic_energy": {"H#1": 0.95}, "moves_for_a_longest_of_1": {"H#1": "0.49 0.87 0.02"}, "changes_of_bonds_with_those_moves": {"H#1–La#4": 1.0}, "direction_of_H#1's_move": "89° from the c axis", "isotopes_in_r²SCAN": [{"change": "D in place of H at H#1", "no_value": "It then mixes with other modes, or no longer counts as local."}], "by_method_with_80_sites_and_one_k_point_cm⁻¹": {"r²SCAN": 1008, "HSE06": 1040, "PBEsol": 979, "RPBE": 1007, "r²SCAN with harder PAW files at 950 eV": 1014}, "methods'_range_as_%_of_their_mean": 6.0}, {"r²SCAN_wavenumber_cm⁻¹": 961, "degeneracy": 1, "lies": "25% above the host's phonon bands", "shares_of_its_kinetic_energy": {"H#1": 0.94}, "moves_for_a_longest_of_1": {"H#1": "0.54 -0.29 -0.79"}, "changes_of_bonds_with_those_moves": {"H#1–La#5": 1.0}, "direction_of_H#1's_move": "38° from the c axis", "isotopes_in_r²SCAN": [{"change": "D in place of H at H#1", "no_value": "It then mixes with other modes, or no longer counts as local."}], "by_method_with_80_sites_and_one_k_point_cm⁻¹": {"r²SCAN": 963, "HSE06": 963, "PBEsol": 889, "RPBE": 927, "r²SCAN with harder PAW files at 950 eV": 964}, "methods'_range_as_%_of_their_mean": 8.0}], "light_atoms_in_r²SCAN": [{"atom": "H#1", "neighbours_Å": {"Al#3": 1.992, "Al#2": 1.992, "La#4": 2.566, "La#5": 2.724}, "principal_axes": [{"axis": "-0.68 0.40 -0.61", "force_constant_eV/Å²": 4.9, "own_wavenumber_cm⁻¹": 1150, "quartiles_cm⁻¹": [1180, 1180, 1180]}, {"axis": "0.49 0.87 0.02", "force_constant_eV/Å²": 3.63, "own_wavenumber_cm⁻¹": 989, "quartiles_cm⁻¹": [1010, 1010, 1010]}, {"axis": "0.54 -0.29 -0.79", "force_constant_eV/Å²": 3.27, "own_wavenumber_cm⁻¹": 939, "quartiles_cm⁻¹": [960, 960, 960]}], "harmonic_zero_point_energy_saved_by_D_meV": 55}], "bonds_by_method_with_80_sites_and_one_k_point_Å": {"mean from H#1 to Al#3 and Al#2": {"r²SCAN": 1.999, "HSE06": 2.012, "PBEsol": 2.003, "RPBE": 1.987, "r²SCAN with harder PAW files at 950 eV": 1.999}}, "host_crystal": {"primitive_cell_Å": ["-2.6844 1.5498 4.3704", "-2.6844 -1.5498 -4.3704", "0.0000 -3.0997 4.3704"], "supercell_matrices": {"160 sites": [[-1, 1, -1], [-1, 1, 3], [3, 1, -1]], "80 sites": [[0, 0, 2], [2, 0, 0], [0, 2, 0]]}}, "run_times": ["r²SCAN relaxation, force constants and local modes, in VASP, in the small cell, begun again by direct minimisation as density mixing had failed (80 atoms): 13,440 s on 16 vCPUs (AMD EPYC).", "r²SCAN relaxation, force constants and local modes, in VASP, in the main cell (160 atoms): 14,666 s on 16 vCPUs (AMD EPYC).", "r²SCAN relaxation and displacements, in VASP, in the small cell (80 atoms): 3,086 s on 16 vCPUs (Intel Xeon).", "HSE06 relaxation and displacements, in VASP, in the small cell (80 atoms): 3,828 s on 32 vCPUs (AMD EPYC).", "PBEsol relaxation and displacements, in VASP, in the small cell (80 atoms): 1,730 s on 16 vCPUs (Intel Xeon).", "RPBE relaxation and displacements, in VASP, in the small cell (80 atoms): 2,077 s on 16 vCPUs (AMD EPYC).", "r²SCAN relaxation and displacements, in VASP, in the small cell, with harder PAW files at 950 eV (80 atoms): 3,458 s on 16 vCPUs (AMD EPYC).", "r²SCAN single point at another spin, in VASP, in the small cell (80 atoms): 236 s on 16 vCPUs (AMD EPYC)."]}